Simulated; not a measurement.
{"series": "Competing phases: perovskite CaTiO₃ with n times 1 Bi for Ca and 1 Sc for Ti, with its cations in a quasi-random order, stress-free", "what_changes": "the share", "about": "These values are gathered from the members' own records, and the series may have further members that aren't given here. A pair of members is compared in the methods that have both. The methods disagree on it if two put it in opposite orders, each by more than any stated margin, and it's otherwise too close to tell if one is within that margin. Signs are counted likewise. A percentage is null where the mean size is within the margin. Agreement between methods doesn't show that they're right.", "quantities": [{"quantity": "its energy over the compounds into which it could split, in meV per formula unit", "methods_and_checks": ["DFT in VASP at 0 K, in small ordered cells, from structures that the learned potential PET-MAD proposed. Each functional has its own relaxations, but for HSE06, which is on the r²SCAN+rVV10 structures. For such cells it has no check against measurements. A doped cell is one arrangement in one shape of cell, either of which can decide the sign of a change."], "members": [{"member": "n = 1 in 8 formula units, Ca₇BiTi₇ScO₂₄", "note": "The perovskite BiScO₃ cell ends in another form in the LDA than in r²SCAN+rVV10 and PBEsol, so their values are for different structures, in which some distances differ by about 0.6 Å or more, even at one volume.", "r²SCAN+rVV10": 54.4, "PBEsol": 49.2, "LDA": 54.9, "HSE06": 52.5}, {"member": "n = 2 in 8 formula units, Ca₆Bi₂Ti₆Sc₂O₂₄", "note": "As the cell repeats, its added Bi and Sc atoms form endless rows of sites under 4 Å apart. The perovskite BiScO₃ cell ends in another form in the LDA than in r²SCAN+rVV10 and PBEsol, so their values are for different structures, in which some distances differ by about 0.6 Å or more, even at one volume.", "r²SCAN+rVV10": 94.0, "PBEsol": 87.1, "LDA": 96.9, "HSE06": 93.4}, {"member": "n = 4 in 8 formula units, Ca₄Bi₄Ti₄Sc₄O₂₄", "note": "As the cell repeats, its added Bi and Sc atoms form an endless network of sites under 4 Å apart. The perovskite BiScO₃ cell ends in another form in the LDA than in r²SCAN+rVV10 and PBEsol, so their values are for different structures, in which some distances differ by about 0.6 Å or more, even at one volume.", "r²SCAN+rVV10": 108.2, "PBEsol": 98.8, "LDA": 118.1, "HSE06": 103.8}], "agreement": {"margin": 1.5, "all methods": {"on_each_member's_sign": {"agree": 3, "disagree": 0}, "on_each_pair's_order": {"agree": 3, "disagree": 0}}, "PBEsol against r²SCAN+rVV10": {"on_each_member's_sign": {"agree": 3, "disagree": 0}, "on_each_pair's_order": {"agree": 3, "disagree": 0}, "mean_difference": -7.17, "mean_absolute_difference_as_percent_of_the_mean_size": 8.4, "mean_absolute_difference_in_changes_between_members_as_percent_of_their_mean_size": 7.8}, "LDA against r²SCAN+rVV10": {"on_each_member's_sign": {"agree": 3, "disagree": 0}, "on_each_pair's_order": {"agree": 3, "disagree": 0}, "mean_difference": 4.43, "mean_absolute_difference_as_percent_of_the_mean_size": 5.2, "mean_absolute_difference_in_changes_between_members_as_percent_of_their_mean_size": 17.5}, "HSE06 against r²SCAN+rVV10": {"on_each_member's_sign": {"agree": 3, "disagree": 0}, "on_each_pair's_order": {"agree": 3, "disagree": 0}, "mean_difference": -2.3, "mean_absolute_difference_as_percent_of_the_mean_size": 2.7, "mean_absolute_difference_in_changes_between_members_as_percent_of_their_mean_size": 7.1}}}]}